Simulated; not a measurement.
{"property": "how strain changes a point defect's energies", "host": "rock-salt MgO", "formula": "MgO", "defect": "F on a site of O paired with a vacancy of Mg", "symbol": "F_O–v_Mg", "method": "Plane-wave PAW DFT, in a supercell of 160 sites with one k-point away from Γ, Gaussian smearing of 0.01 eV and no symmetry, at 0 K and without vibrations, dispersion or spin–orbit coupling. Each charge starts from its own lowest site, structure and spin, which a search of many sites, rebonded shapes and random moves had found in r²SCAN and HSE06, without strain and with an older build. HSE06 relaxed the atoms to 0.005 eV/Å without strain, and to 0.01 at each strain of the series. DD-r²SCAN, r²SCAN and HSEsol each moved the atoms again, without strain. Each method has its own lattice and elastic constants, and its cutoff's middle is 510 eV in HSE06, 570 eV in DD-r²SCAN, 570 eV in r²SCAN and 570 eV in HSEsol. DD-r²SCAN is a dielectric-dependent global hybrid on r²SCAN, whose 33.3% of exact exchange is the inverse of r²SCAN's optical permittivity. G₀W₀ gives only the slope of the host's gap, on r²SCAN's orbitals and lattice and among 6×6×6 k-points. Each relaxed cell was searched for lower electronic states, with an open shell's net spin held. A strained one starts from the unstrained structure and magnetic order, so another form may come lower under strain. Dipoles come from the stress less the perfect supercell's, averaged over the defect's own symmetry. Charged formation energies have Kumagai and Oba's correction, with r²SCAN's static permittivity and its slope in the strain. Their dipoles take the band edge's own slope, in place of the program's estimated offset.", "known_error": "Against measurements, and as a share of their mean size, HSE06 missed the volumes of 12 dopants in Si, Ge, GaAs and diamond by 20% on average, the pressure shifts of 16 levels in Si, Ge, GaAs and InP by 19%, and the traceless dipoles of 6 defects in Si and diamond by 26%, with every clear sign right. Most of those levels' shifts are largely the band's own. No other host was checked, and so no oxide or nitride.", "definitions": "Strain and stress are positive in tension. The conventional cell's a lies along x and its b in the plane of x and y, and tensors are listed as xx, yy, zz, yz, xz and xy. The elastic dipole is minus the formation energy's slope in the strain, with the atoms' chemical potentials fixed. The relaxation volume is that energy's slope in the pressure, where 1 Å³ is 6.24 meV/GPa. It's the crystal's change of volume at a fixed number of sites. An atom's listed neighbours are only its nearest, and may leave out bonds that are over about a tenth longer. So these volumes and the series leave out the new site that a vacancy's atom may take elsewhere, which its formation volume and enthalpy would include. A charged defect's values depend on where its electrons go, and have the Fermi level tied to the valence band's top unless they name the conduction band. Where a strain splits either edge, dipoles and slopes take its mean, while the series takes the highest valence state and the lowest conduction one. Under biaxial strain the crystal is a film on the named plane with a free face, and under uniaxial stress a bar along the named direction with free sides, both by linear elasticity. Planes or directions that are alike in HSE06 are listed apart where another method tells them apart. They may be alike only by chance. Otherwise that method's state has less symmetry, or a slight distortion was averaged away in HSE06, and then which of them is singled out is arbitrary. Slopes are for the printed orientation under each equivalent plane or direction. The series takes at each sign the one that lowers the energy most, as if the defect could turn. Each charge is oriented and turned by itself, so the difference of two charges' printed slopes needn't be a level's.", "notes": ["By the search it can also take the charge +2, at which it wasn't strained.", "All the methods share a supercell and k-point that needn't have the host's symmetry. Where an unpaired electron has nearly equal orbitals to choose from, that can pick one or turn the dipole.", "r²SCAN has no value for the charge +1, since its spin was shared out differently.", "r²SCAN has no value for the charge 0, since its spin was shared out differently."], "host_crystal": {"space_group": "Fm-3m", "a_b_c_Å": {"HSE06": [4.202, 4.202, 4.202], "DD-r²SCAN": [4.166, 4.166, 4.166], "r²SCAN": [4.204, 4.204, 4.204], "HSEsol": [4.175, 4.175, 4.175]}, "volume_per_atom_Å3": {"HSE06": 9.27, "DD-r²SCAN": 9.04, "r²SCAN": 9.29, "HSEsol": 9.1}, "bulk_modulus_GPa": {"HSE06": 167, "DD-r²SCAN": 181, "r²SCAN": 167, "HSEsol": 173}, "elastic_constants_in_HSE06_GPa": {"C11": 306, "C12": 97, "C44": 155}, "band_gap_eV": {"HSE06": 6.55, "DD-r²SCAN": 8.94, "r²SCAN": 5.69, "HSEsol": 6.69}, "gap_under_pressure_meV_per_GPa": {"HSE06": 64.5, "DD-r²SCAN": 64.7, "r²SCAN": 61.2, "HSEsol": 63.3, "G₀W₀": 73.0}, "dipole_to_add_per_unit_charge_for_the_conduction_band_in_HSE06_eV": [10.8, 10.8, 10.8, 0.0, 0.0, 0.0]}, "states": [{"charge": 1, "net_spin_μB": 2, "structure_in_HSE06": {"point_group_within_0.04_Å": "m", "in_words": "One F has 5 Mg at 2.08 to 2.20 Å, and lies on a site of O, which in the perfect crystal has 6 neighbours at a mean 2.10 Å. A site of Mg, which in the perfect crystal has 6 neighbours at a mean 2.10 Å, is empty, with 5 O at 2.09 to 2.23 Å and 1 F at 2.22 Å from its middle. The largest moments, in μB, are 0.72 on O, 0.70 on O, 0.11 on O and 0.11 on O.", "nearest_atoms_Å": ["F 0.00 1.11 0.01", "Mg 0.00 3.19 -0.02", "O 0.00 -3.20 0.00", "O 0.00 -1.10 2.09", "Mg 0.00 1.03 2.14", "Mg 2.17 0.95 -0.01", "Mg -2.17 0.95 -0.01", "O 2.20 -1.10 0.01", "O -2.20 -1.10 0.01", "Mg 0.00 0.93 -2.18", "O 0.00 -1.10 -2.23"]}, "Bader_charges_and_volumes_in_HSE06": "F -0.95 e and 13.0 Å³; the perfect host's Mg +1.74 e and 4.5 Å³; the perfect host's O -1.74 e and 14.1 Å³", "elastic_dipole_eV": {"HSE06": [3.4, 1.4, 3.5, 0.0, 0.0, 0.0], "DD-r²SCAN": [4.5, 1.9, 4.2, 0.3, 0.0, 0.0], "HSEsol": [2.7, 0.9, 3.0, -0.1, 0.0, 0.0]}, "relaxation_volume_Å3": {"HSE06": 2.7, "DD-r²SCAN": 3.1, "HSEsol": 2.1}, "relaxation_volume_with_the_Fermi_level_at_the_conduction_band_Å3": {"HSE06": 13.0, "DD-r²SCAN": 13.5, "HSEsol": 12.2}, "slopes_of_the_formation_energy": {"meV_per_%_of_biaxial_strain": {"(0 0 1)": {"HSE06": -25, "DD-r²SCAN": -39, "HSEsol": -18}, "(0 1 0)": {"HSE06": -61, "DD-r²SCAN": -76, "HSEsol": -52}, "(1 0 0)": {"HSE06": -28, "DD-r²SCAN": -33, "HSEsol": -23}}, "meV_per_%_of_strain_under_uniaxial_stress": {"[1 1 0], [1 -1 0]": {"HSE06": -12, "DD-r²SCAN": -18, "HSEsol": -9}, "[1 0 -1], [1 0 1]": {"HSE06": -29, "DD-r²SCAN": -35, "HSEsol": -24}, "[0 1 1]": {"HSE06": -13, "DD-r²SCAN": -18, "HSEsol": -9}, "[0 1 -1]": {"HSE06": -13, "DD-r²SCAN": -13, "HSEsol": -12}}}}, {"charge": 0, "net_spin_μB": 1, "structure_in_HSE06": {"point_group_within_0.04_Å": "4mm", "in_words": "One F has 5 Mg at 2.07 to 2.17 Å, and lies on a site of O, which in the perfect crystal has 6 neighbours at a mean 2.10 Å. A site of Mg, which in the perfect crystal has 6 neighbours at a mean 2.10 Å, is empty, with 5 O at 2.10 to 2.23 Å and 1 F at 2.21 Å from its middle. The largest moments, in μB, are 0.74 on O.", "nearest_atoms_Å": ["F 0.00 1.11 0.00", "Mg 0.00 3.17 0.00", "O 0.00 -3.20 0.00", "Mg 2.17 0.93 0.00", "Mg -2.17 0.93 0.00", "Mg 0.00 0.93 2.17", "Mg 0.00 0.93 -2.17", "O 0.00 -1.10 -2.23", "O 2.23 -1.10 0.00", "O -2.23 -1.10 0.00", "O 0.00 -1.10 2.23"]}, "Bader_charges_and_volumes_in_HSE06": "F -0.95 e and 13.1 Å³", "elastic_dipole_eV": {"HSE06": [3.4, -0.7, 3.4, 0.0, 0.0, 0.0], "DD-r²SCAN": [3.7, -0.8, 3.7, 0.0, 0.0, 0.0], "HSEsol": [3.1, -1.0, 3.1, 0.0, 0.0, 0.0]}, "relaxation_volume_Å3": {"HSE06": 2.0, "DD-r²SCAN": 1.9, "HSEsol": 1.6}, "slopes_of_the_formation_energy": {"meV_per_%_of_biaxial_strain": {"(0 0 1), (1 0 0)": {"HSE06": -6, "DD-r²SCAN": -7, "HSEsol": -2}, "(0 1 0)": {"HSE06": -73, "DD-r²SCAN": -78, "HSEsol": -68}}, "meV_per_%_of_strain_under_uniaxial_stress": {"[1 1 0], [1 -1 0], [0 1 1], [0 1 -1]": {"HSE06": -3, "DD-r²SCAN": -3, "HSEsol": -1}, "[1 0 -1], [1 0 1]": {"HSE06": -35, "DD-r²SCAN": -37, "HSEsol": -31}}}}, {"charge": -1, "net_spin_μB": 0, "structure_in_HSE06": {"point_group_within_0.1_Å": "4mm", "in_words": "One F has 5 Mg at 2.06 to 2.18 Å, and lies on a site of O, which in the perfect crystal has 6 neighbours at a mean 2.10 Å. A site of Mg, which in the perfect crystal has 6 neighbours at a mean 2.10 Å, is empty, with 1 F at 2.22 Å and 5 O at 2.23 to 2.24 Å from its middle.", "nearest_atoms_Å": ["F 1.11 0.00 0.00", "Mg 3.17 0.00 0.00", "Mg 0.93 2.17 0.00", "Mg 0.93 0.00 2.17", "Mg 0.93 0.00 -2.17", "Mg 0.93 -2.17 0.00", "O -3.35 0.00 0.00", "O -1.09 2.24 0.00", "O -1.09 0.00 -2.24", "O -1.09 0.00 2.23", "O -1.09 -2.24 0.00"]}, "Bader_charges_and_volumes_in_HSE06": "F -0.95 e and 13.1 Å³", "elastic_dipole_eV": {"HSE06": [1.3, 3.6, 3.6, 0.0, 0.0, 0.0], "DD-r²SCAN": [1.2, 3.4, 3.4, 0.0, 0.0, 0.0], "r²SCAN": [0.9, 3.1, 3.1, 0.0, 0.0, 0.0], "HSEsol": [1.1, 3.3, 3.3, 0.0, 0.0, 0.0]}, "relaxation_volume_Å3": {"HSE06": 2.7, "DD-r²SCAN": 2.4, "r²SCAN": 2.2, "HSEsol": 2.4}, "relaxation_volume_with_the_Fermi_level_at_the_conduction_band_Å3": {"HSE06": -7.6, "DD-r²SCAN": -8.0, "r²SCAN": -7.6, "HSEsol": -7.8}, "slopes_of_the_formation_energy": {"meV_per_%_of_biaxial_strain": {"(0 0 1), (0 1 0)": {"HSE06": -26, "DD-r²SCAN": -25, "r²SCAN": -21, "HSEsol": -24}, "(1 0 0)": {"HSE06": -63, "DD-r²SCAN": -62, "r²SCAN": -56, "HSEsol": -59}}, "meV_per_%_of_strain_under_uniaxial_stress": {"[1 1 0], [1 -1 0], [1 0 -1], [1 0 1]": {"HSE06": -12, "DD-r²SCAN": -12, "r²SCAN": -10, "HSEsol": -11}, "[0 1 1], [0 1 -1]": {"HSE06": -30, "DD-r²SCAN": -29, "r²SCAN": -26, "HSEsol": -28}}}}], "levels": [{"transition": "(+1/0)", "above_the_valence_band_eV": {"HSE06": 0.3, "DD-r²SCAN": 1.36, "HSEsol": 0.25}, "growth_of_its_distance_from_the_valence_band_meV_per_GPa": {"HSE06": -4, "DD-r²SCAN": -7, "HSEsol": -3}, "growth_of_its_distance_from_the_conduction_band_meV_per_GPa": {"HSE06": 69, "DD-r²SCAN": 72, "HSEsol": 66}}, {"transition": "(0/-1)", "above_the_valence_band_eV": {"HSE06": 0.75, "DD-r²SCAN": 1.87, "HSEsol": 0.7}, "growth_of_its_distance_from_the_valence_band_meV_per_GPa": {"HSE06": 4, "DD-r²SCAN": 3, "HSEsol": 5}, "growth_of_its_distance_from_the_conduction_band_meV_per_GPa": {"HSE06": 60, "DD-r²SCAN": 62, "HSEsol": 58}}], "agreement_of_the_methods": "Each of the defect's volumes and slopes has 3 to 4 methods. Of the 22 that aren't close to zero, they agree on every sign, and their range is a median 21% of the largest size. They differ on the order of the charges' volumes.", "series_in_HSE06": {"hydrostatic_pressure": {"volume_change_%": [-1.5, 0.0, 1.5], "pressure_GPa": [2.59, 0.0, -2.42], "band_gap_eV": [6.718, 6.554, 6.395], "charge_+1": {"change_in_formation_energy_meV": [37, 0, -45], "the_same_at_the_conduction_band_meV": [200, 0, -204], "mean_distance_from_F_to_its_5_nearest_Mg_Å": [2.138, 2.151, 2.164], "mean_distance_from_an_empty_site_of_Mg_to_its_neighbours_Å": [2.155, 2.172, 2.189]}, "charge_0": {"change_in_formation_energy_meV": [27, 0, -35], "mean_distance_from_F_to_its_5_nearest_Mg_Å": [2.14, 2.153, 2.166], "mean_distance_from_an_empty_site_of_Mg_to_its_neighbours_Å": [2.187, 2.204, 2.221]}, "charge_-1": {"change_in_formation_energy_meV": [38, 0, -44], "mean_distance_from_F_to_its_5_nearest_Mg_Å": [2.142, 2.155, 2.168], "mean_distance_from_an_empty_site_of_Mg_to_its_neighbours_Å": [2.217, 2.234, 2.251]}, "(+1/0)_above_the_valence_band_eV": [0.288, 0.298, 0.308], "(0/-1)_above_the_valence_band_eV": [0.758, 0.747, 0.738]}, "biaxial_strain_on_(0 0 1)_unless_another_is_named": {"strain_%": [-2.0, -1.0, 0.0, 1.0, 2.0], "stress_GPa": [-7.76, -3.63, 0.0, 3.2, 6.02], "volume_change_per_unit_strain": 1.36, "band_gap_eV": [6.792, 6.671, 6.554, 6.392, 6.232], "rise_of_the_valence_top_beyond_its_mean_slope_meV": [51, 29, 0, 15, 28], "charge_+1": {"plane": ["(0 0 1)", "(0 0 1)", null, "(0 1 0)", "(0 1 0)"], "change_in_formation_energy_meV": [70, 46, 0, -50, -112], "the_same_at_the_conduction_band_meV": [307, 162, 0, -212, -434], "mean_distance_from_F_to_its_5_nearest_Mg_Å": [2.133, 2.142, 2.151, 2.169, 2.187], "mean_distance_from_an_empty_site_of_Mg_to_its_neighbours_Å": [2.14, 2.156, 2.172, 2.188, 2.204]}, "charge_0": {"plane": ["(0 0 1)", "(0 0 1)", null, "(0 1 0)", "(0 1 0)"], "change_in_formation_energy_meV": [-26, -3, 0, -77, -161], "mean_distance_from_F_to_its_5_nearest_Mg_Å": [2.135, 2.144, 2.153, 2.171, 2.189], "mean_distance_from_an_empty_site_of_Mg_to_its_neighbours_Å": [2.174, 2.189, 2.204, 2.22, 2.235]}, "charge_-1": {"plane": ["(0 0 1)", "(0 0 1)", null, "(1 0 0)", "(1 0 0)"], "change_in_formation_energy_meV": [-39, -12, 0, -84, -178], "mean_distance_from_F_to_its_5_nearest_Mg_Å": [2.137, 2.146, 2.155, 2.173, 2.191], "mean_distance_from_an_empty_site_of_Mg_to_its_neighbours_Å": [2.204, 2.219, 2.234, 2.249, 2.264]}, "(+1/0)_above_the_valence_band_eV": [0.202, 0.249, 0.298, 0.271, 0.248], "(0/-1)_above_the_valence_band_eV": [0.735, 0.738, 0.747, 0.741, 0.73]}, "uniaxial_stress_along_[1 1 0]_unless_another_is_named": {"strain_%": [-1.0, 0.0, 1.0], "stress_GPa": [-3.36, 0.0, 3.15], "volume_change_per_unit_strain": 0.65, "band_gap_eV": [6.59, 6.554, 6.438], "rise_of_the_valence_top_beyond_its_mean_slope_meV": [33, 0, 45], "charge_+1": {"direction": ["[1 1 0]", null, "[1 0 -1]"], "change_in_formation_energy_meV": [35, 0, 6], "the_same_at_the_conduction_band_meV": [71, 0, -110], "mean_distance_from_F_to_its_5_nearest_Mg_Å": [2.146, 2.151, 2.159], "mean_distance_from_an_empty_site_of_Mg_to_its_neighbours_Å": [2.164, 2.172, 2.18]}, "charge_0": {"direction": ["[1 1 0]", null, "[1 0 -1]"], "change_in_formation_energy_meV": [-5, 0, -38], "mean_distance_from_F_to_its_5_nearest_Mg_Å": [2.148, 2.153, 2.161], "mean_distance_from_an_empty_site_of_Mg_to_its_neighbours_Å": [2.197, 2.204, 2.212]}, "charge_-1": {"direction": ["[1 1 0]", null, "[0 1 1]"], "change_in_formation_energy_meV": [-25, 0, -79], "mean_distance_from_F_to_its_5_nearest_Mg_Å": [2.15, 2.155, 2.163], "mean_distance_from_an_empty_site_of_Mg_to_its_neighbours_Å": [2.227, 2.234, 2.241]}, "(+1/0)_above_the_valence_band_eV": [0.258, 0.298, 0.253], "(0/-1)_above_the_valence_band_eV": [0.727, 0.747, 0.707]}}, "run_times": ["HSE06 relaxation and search for lower states of the perfect supercell, in the DFT code (160 atoms): 27 s on one H100.", "HSE06 relaxation and search for lower states, in the DFT code, 3 runs (159 atoms): 24 to 35 s each on one H200.", "HSE06 relaxations and searches for lower states under strain of the perfect supercell, in the DFT code, 2 runs (160 atoms): 40 to 42 s each on one H100.", "HSE06 relaxations and searches for lower states under strain of the perfect supercell, in the DFT code, 5 runs (160 atoms): 38 to 85 s each on one H200.", "HSE06 relaxations and searches for lower states under strain, in the DFT code, 3 runs (159 atoms): 140 to 219 s each on one H200.", "DD-r²SCAN relaxation and search for lower states of the perfect supercell, in the DFT code (160 atoms): 33 s on one H200.", "DD-r²SCAN relaxation and search for lower states, in the DFT code, 3 runs (159 atoms): 46 to 58 s each on one H200.", "r²SCAN relaxation and search for lower states of the perfect supercell, in the DFT code (160 atoms): 104 s on 8 vCPUs (AMD EPYC).", "r²SCAN relaxation and search for lower states, in the DFT code, 3 runs (159 atoms): 153 to 996 s each on 8 vCPUs (AMD EPYC).", "HSEsol relaxation and search for lower states of the perfect supercell, in the DFT code (160 atoms): 41 s on one H200.", "HSEsol relaxation and search for lower states, in the DFT code, 3 runs (159 atoms): 50 to 63 s each on one H200."]}